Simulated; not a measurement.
{"formula": "Sr2Mg(OH)6", "space_group": "P2_1/c", "property": "Bader charges", "method": {"name": "r²SCAN, with Bader's analysis of the density", "program": "our DFT code", "known_error": "In our tests on over 100 crystals, our DFT code's and VASP's mean charges of an element differed by 0.01 e in the median, and by about 0.3 e at most, in perchlorates, where our DFT code's match a calculation with all the electrons."}, "notes": ["A Bader charge is not an oxidation state: in a salt it's usually smaller, and in an alloy it also counts how the atoms share the space.", "Our own script averages the atoms' charges, and gives any maximum of the density on a bond between two like atoms of a non-metal or metalloid to those atoms.", "The remaining notes are on the crystal's structure and ground state.", "The gap in r²SCAN is typically 20 to 30% too narrow, by our tests."], "values": {"mean_charges_e": {"Sr": 1.65, "Mg": 1.76, "O": -1.39, "H": 0.55}, "mean_basin_volumes_Å3": {"Sr": 16.3, "Mg": 4.7, "O": 15.4, "H": 2.2}}, "structure": {"cell": {"a": 5.781, "b": 6.132, "c": 9.868, "beta": 125.14}, "sites": [["Sr", "4e", 0.2771, 0.073, 0.748], ["Mg", "2a", 0, 0, 0], ["O", "4e", 0.147, 0.0268, 0.2486], ["O", "4e", 0.2238, 0.7191, 0.0501], ["O", "4e", 0.3592, 0.2007, 0.0514], ["H", "4e", 0.2758, 0.1853, 0.4681], ["H", "4e", 0.3027, 0.5742, 0.8118], ["H", "4e", 0.3043, 0.699, 0.9885]], "relaxed_in": "r²SCAN", "starting_structure": "a guess, made by putting other elements into another crystal's structure, and relaxing or resizing it with learned potentials"}, "ground_state": {"method": "r²SCAN", "program": "our DFT code", "energy_above_hull_meV_per_atom": 0, "magnetic_order": "none"}, "run_times": {"this_property": ["Our DFT code, r²SCAN single point with Bader charges (30 atoms, 140 k-points): 18 s on 16 vCPUs (Intel Xeon)."]}}